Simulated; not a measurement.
{"material": "4H SiC(0001)A on P-3m1 HfS₂(0001)", "family": "junctions of semiconductors and insulators", "design": {"substrate": "HfS2", "film": "SiC 4H", "fit": 1}, "method": "One abrupt interface between two stoichiometric slabs in vacuum, at 0 K, with the film strained to the substrate. Indices are on the axes of each space group's standard setting. Each crystal was relaxed beforehand in r²SCAN+rVV10 in VASP. The learned potential PET-MAD ranked its faces and endings, and with D3 chose the arrangement, and but for magnetic metals and some other magnets set the film's thinning and inner displacements and each slab's far face, which DFT holds as they are. r²SCAN+rVV10 in our DFT code (PAW, 480 eV, dipole correction) relaxed up to 6 Å on each side of the interface, and the same atoms of each slab alone, for up to three pairs of endings. The values are those of the pair with the highest work of separation less the cost of its two cuts, which is the potential's less what the bare slabs gain in DFT. Band edges are those of the unstrained bulk crystals in HSE06, plus any spin–orbit shift from r²SCAN in VASP, lined up by the atoms' potentials in each slab's middle, and followed to the interface along any field there.", "check_against_measurements": {"summary": "The valence offsets were compared with published measurements on 103 pairs, whatever face was measured, and the conduction offsets on 40, many of them derived from measured gaps. They were 0.91 and 0.93 eV off (root mean square). Half of the valence offsets were within 0.38 eV, but 19 missed by over 1 eV, and the worst by 3.9 eV. Sorted afterwards, those with a face that is said to be made neutral by a partly filled plane, or with a warning of a field, did no better than predicting no change, and those with a gap of over 6 eV were about 1.2 eV off. The work and the dipole are unchecked. About a fifth of the library was added after this comparison: most of its magnets, ordered alloys and semimetals, every crystal of over 24 atoms, and those with Pr, Nd or a noble gas.", "properties": {"valence offset": {"bar": "missed, with a mean error in a change of 0.92 eV, against a bar of 0.35 and 1.76 for predicting no change", "least_change_taken_as_resolved": "0.95 eV"}, "conduction offset": {"bar": "missed, with a mean error in a change of 0.70 eV, against a bar of 0.35 and 1.42 for predicting no change", "least_change_taken_as_resolved": "0.95 eV"}}}, "warnings": ["Nothing tests how far the two crystals would react in time, or whether this interface could be grown. Other faces, endings or oxygen contents can give very different values."], "caution": "Some of these results are doubtful; see the notes after them.", "substrate": {"formula": "HfS2", "space_group": "P-3m1", "lattice_lengths_A": [3.63, 3.63, 5.885], "face": "(0001)", "cells_in_the_ending": 1, "outer_planes_before_relaxing": "S, Hf at 1.4 Å, S at 2.9 Å", "on_the_relaxed_bare_face": "each element's outermost atom lies at a depth of 0.0 Å for S and 1.4 Å for Hf", "hse06_gap_eV": 1.85, "r2scan_rvv10_gap_without_spin_orbit_coupling_eV": 1.33, "spin_orbit_coupling_included": true, "bare_ionisation_energy_eV": 6.81, "bare_electron_affinity_eV": 4.96}, "film": {"formula": "SiC", "space_group": "P6_3mc (4H)", "lattice_lengths_A": [3.074, 3.074, 10.063], "face": "(0001)A", "cells_in_the_ending": 4, "outer_planes_before_relaxing": "C, Si₄ at 1.9 Å, C₄ at 2.5 Å", "on_the_relaxed_bare_face": "each element's outermost atom lies at a depth of 0.0 Å for C and 1.1 Å for Si", "note": "The lattice lengths are the unstrained crystal's, and the bare levels the strained film's.", "hse06_gap_eV": 3.14, "r2scan_rvv10_gap_without_spin_orbit_coupling_eV": 2.57, "spin_orbit_coupling_included": false, "bare_ionisation_energy_eV": 7.69, "bare_electron_affinity_eV": 4.55}, "fit": "4 cells of SiC(0001)A on 3 of HfS₂(0001), with [2-1-10] along [1-100], in 34.2 Å² and 116 atoms; the film is strained by +2.3% and +2.3% in the plane and −0.4% along its normal", "values": {"valence_offset_eV": -1.29, "conduction_offset_eV": 0.0, "work_of_separation_J_per_m2": 1.17, "shortest_distance_across_A": 1.73, "interface_dipole_eV": -0.41, "alignment": "between types I and II, as the two conduction edges are nearly level"}, "standard_errors": {"work_of_separation_J_per_m2": 0.02, "valence_offset_eV": 0.16, "conduction_offset_eV": 0.16, "interface_dipole_eV": 0.17}, "definitions": {"valence_offset_eV": "The film's valence edge less the substrate's.", "conduction_offset_eV": "The film's conduction edge less the substrate's.", "work_of_separation_J_per_m2": "The energy to part the interface into two relaxed slabs, with the film still strained.", "shortest_distance_across_A": "The shortest distance between an atom of the substrate and one of the film.", "interface_dipole_eV": "How far joining raises the film's levels against the substrate's, from where a common vacuum level puts them.", "standard_errors": "Rough allowances for tied endings, a field in a slab, charge in r²SCAN's bands or a semimetal's gap on the k-mesh. They aren't statistical, and leave out the method's own error."}, "search": ["the learned potential PET-MAD, with D3's dispersion, relaxed 30 placings of 3 pairs of endings, and has a work of separation of 1.51 J/m² for this one", "HfS₂ ends, before relaxing and in one cell of its face, in S, Hf at 1.4 Å, S at 2.9 Å", "SiC(0001)A is made neutral by a partly filled outer plane, and ends, before relaxing and in 4 cells of its face, in C, Si₄ at 1.9 Å, C₄ at 2.5 Å"], "other_endings": ["in the same DFT with SiC ending in another arrangement of the same planes, which ranks 0.07 J/m² behind: valence offset −1.21 eV, conduction offset +0.09 eV, dipole −0.52 eV and work of separation 1.13 J/m², with a bare ionisation energy of 7.49 eV for SiC and C–S nearest across (its joined cell's furthest atom, of S, moved 0.70 Å; less sure, for a field in a slab, next to no gap in the joined cell, states deep in a bare slab's gap and a rearranged bare slab)", "in the same DFT with SiC ending in Si₃, C₄ at 0.6 Å, Si₄ at 2.5 Å, which ranks 0.26 J/m² behind: valence offset −0.16 eV, conduction offset +1.14 eV, dipole −1.49 eV and work of separation 1.00 J/m², with a bare ionisation energy of 5.48 eV for SiC and Si–S nearest across (its joined cell's furthest atom, of S, moved 0.25 Å; less sure, for a field in a slab, next to no gap in the joined cell and states deep in a bare slab's gap)", "another pair of endings ties with the first, in this ranking or in the potential's alone, so its values could have come first"], "bonding": "shortest distance across 1.73 Å (C–S, the film's atom first); contacts within 1.17 times their covalent radii and 0.7 Å of both atoms' shortest: C–S 2.9 per nm² at 1.73 Å, C–Hf 2.9 per nm² at 2.08 Å, Si–S 8.8 per nm² at 2.22–2.25 Å", "structure": {"cell_A": [[0.0, 6.287, 0.0], [-5.445, -3.144, 0.0], [0.0, 0.0, 60.48]], "symbols": "S Hf S S Hf S S Hf S S Hf S S Hf S S Hf S S Hf S S Hf S S Hf S S Hf S S Hf S S Hf S C C C Si Si Si Si C C C C Si Si Si Si C C C C Si Si Si Si C C C C Si Si Si Si C C C C Si Si Si Si C C C C Si Si Si Si C C C C Si Si Si Si C C C C Si Si Si Si C C C C Si Si Si Si C C C C Si Si Si Si C", "substrate_atoms": 36, "positions_from_the_learned_potential_A": [[-1.82, 1.04, 7.41], [-3.64, -0.01, 8.85], [-3.63, 2.09, 10.28], [-1.81, 1.05, 13.29], [-3.63, 0.0, 14.73], [-3.63, 2.1, 16.16], [-1.81, 1.05, 19.18], [-3.63, 0.0, 20.61], [-3.63, 2.1, 22.05], [-1.94, 0.99, 25.0], [-3.67, -0.06, 26.52], [-3.66, 2.79, 28.07], [-3.63, 4.18, 7.41], [-0.01, 6.27, 8.85], [-0.0, 2.09, 10.28], [-3.63, -2.1, 13.29], [0.0, 0.0, 14.73], [-5.44, -1.05, 16.16], [-3.63, -2.1, 19.18], [0.0, 0.0, 20.61], [-5.44, -1.05, 22.05], [-3.68, -2.11, 24.92], [-0.03, -0.0, 26.26], [-0.35, 1.99, 27.89], [-0.0, 4.18, 7.41], [-1.82, 3.13, 8.85], [-1.82, 5.23, 10.28], [-0.0, 4.19, 13.29], [-1.81, 3.14, 14.73], [-1.81, 5.24, 16.16], [-0.0, 4.19, 19.18], [-1.81, 3.14, 20.61], [-1.81, 5.24, 22.05], [-5.41, 0.99, 25.0], [-1.88, 3.15, 26.25], [-1.56, 5.13, 27.9], [-0.89, 2.05, 53.06], [-3.65, 3.65, 53.07], [-3.65, 0.46, 53.07], [-1.95, 3.42, 52.59], [-1.94, 0.68, 52.59], [-4.55, -1.09, 52.64], [-4.3, 2.06, 52.58], [-1.81, 3.64, 50.69], [-1.81, 0.47, 50.69], [-4.54, -1.09, 50.67], [-4.56, 2.06, 50.69], [-0.89, 2.06, 50.11], [-0.92, 5.2, 50.11], [-3.65, 3.65, 50.11], [-3.65, 0.47, 50.11], [-0.92, 2.06, 48.21], [-0.92, 5.2, 48.21], [-3.64, 3.63, 48.21], [-3.64, 0.49, 48.21], [-2.73, 2.06, 47.59], [-2.73, -1.09, 47.59], [-0.01, 0.49, 47.59], [-0.01, 3.63, 47.59], [-2.73, 2.06, 45.7], [-2.73, -1.09, 45.7], [-0.01, 0.48, 45.7], [-0.01, 3.63, 45.7], [-0.91, 2.06, 45.09], [-0.91, 5.2, 45.09], [-3.64, 3.63, 45.09], [-3.64, 0.48, 45.09], [-0.91, 2.06, 43.2], [-0.91, 5.2, 43.2], [-3.63, 3.63, 43.2], [-3.63, 0.48, 43.2], [-1.82, 3.63, 42.58], [-1.82, 0.48, 42.58], [-4.54, -1.09, 42.58], [-4.54, 2.06, 42.58], [-1.82, 3.63, 40.69], [-1.82, 0.49, 40.69], [-4.54, -1.09, 40.69], [-4.54, 2.06, 40.69], [-0.91, 2.06, 40.08], [-0.91, 5.2, 40.08], [-3.63, 3.63, 40.08], [-3.63, 0.49, 40.08], [-0.92, 2.06, 38.19], [-0.92, 5.2, 38.19], [-3.64, 3.63, 38.19], [-3.64, 0.49, 38.19], [-2.73, 2.06, 37.58], [-2.73, -1.09, 37.58], [-0.01, 0.49, 37.58], [-0.01, 3.63, 37.58], [-2.73, 2.06, 35.68], [-2.73, -1.09, 35.68], [-0.01, 0.48, 35.68], [-0.01, 3.63, 35.68], [-0.91, 2.06, 35.07], [-0.91, 5.2, 35.07], [-3.64, 3.63, 35.07], [-3.64, 0.48, 35.07], [-0.9, 2.05, 33.16], [-0.93, 5.2, 33.17], [-3.63, 3.62, 33.16], [-3.63, 0.49, 33.17], [-1.82, 3.61, 32.58], [-1.82, 0.49, 32.57], [-4.52, -1.08, 32.57], [-4.57, 2.06, 32.6], [-1.82, 3.59, 30.63], [-1.82, 0.51, 30.63], [-4.48, -1.06, 30.62], [-4.61, 2.07, 30.71], [-0.84, 2.04, 30.09], [-0.98, 5.19, 30.11], [-3.65, 3.59, 30.16], [-3.64, 0.58, 30.03], [-3.66, 1.07, 28.27]], "relaxed_positions_A": [[-1.82, 1.04, 7.41], [-3.64, -0.01, 8.85], [-3.63, 2.09, 10.28], [-1.81, 1.05, 13.29], [-3.63, 0.0, 14.73], [-3.63, 2.1, 16.16], [-1.81, 1.05, 19.18], [-3.63, 0.0, 20.61], [-3.63, 2.1, 22.05], [-1.8, 0.94, 25.02], [-3.69, 0.18, 26.49], [-3.66, 2.79, 28.13], [-3.63, 4.18, 7.41], [-0.01, 6.27, 8.85], [-0.0, 2.09, 10.28], [-3.63, -2.1, 13.29], [0.0, 0.0, 14.73], [-5.44, -1.05, 16.16], [-3.63, -2.1, 19.18], [0.0, 0.0, 20.61], [-5.44, -1.05, 22.05], [-3.68, -1.97, 25.06], [0.08, -0.12, 26.34], [-0.34, 2.01, 27.97], [-0.0, 4.18, 7.41], [-1.82, 3.13, 8.85], [-1.82, 5.23, 10.28], [0.0, 4.19, 13.29], [-1.81, 3.14, 14.73], [-1.81, 5.24, 16.16], [0.0, 4.19, 19.18], [-1.81, 3.14, 20.61], [-1.81, 5.24, 22.05], [-5.56, 0.96, 25.02], [-1.99, 3.02, 26.32], [-1.55, 5.14, 28.0], [-0.86, 2.09, 53.16], [-3.62, 3.68, 53.17], [-3.62, 0.49, 53.17], [-1.91, 3.45, 52.68], [-1.91, 0.71, 52.69], [-4.51, -1.06, 52.74], [-4.27, 2.09, 52.68], [-1.78, 3.68, 50.79], [-1.78, 0.5, 50.79], [-4.51, -1.06, 50.77], [-4.53, 2.09, 50.79], [-0.86, 2.09, 50.21], [-0.88, 5.23, 50.21], [-3.62, 3.68, 50.21], [-3.61, 0.5, 50.21], [-0.88, 2.09, 48.31], [-0.88, 5.23, 48.31], [-3.6, 3.66, 48.31], [-3.6, 0.52, 48.31], [-2.7, 2.09, 47.69], [-2.7, -1.05, 47.69], [0.03, 0.52, 47.69], [0.03, 3.66, 47.69], [-2.7, 2.09, 45.8], [-2.7, -1.06, 45.8], [0.03, 0.51, 45.8], [0.03, 3.66, 45.8], [-0.88, 2.09, 45.19], [-0.88, 5.23, 45.19], [-3.6, 3.66, 45.19], [-3.6, 0.52, 45.19], [-0.88, 2.09, 43.3], [-0.88, 5.23, 43.3], [-3.6, 3.66, 43.3], [-3.6, 0.51, 43.3], [-1.78, 3.66, 42.68], [-1.78, 0.52, 42.68], [-4.51, -1.06, 42.68], [-4.51, 2.09, 42.68], [-1.79, 3.66, 40.79], [-1.79, 0.52, 40.79], [-4.51, -1.05, 40.79], [-4.51, 2.09, 40.79], [-0.88, 2.09, 40.18], [-0.88, 5.23, 40.18], [-3.6, 3.66, 40.18], [-3.6, 0.52, 40.18], [-0.88, 2.09, 38.29], [-0.88, 5.23, 38.29], [-3.6, 3.66, 38.29], [-3.6, 0.52, 38.29], [-2.7, 2.09, 37.67], [-2.7, -1.05, 37.67], [0.03, 0.52, 37.67], [0.03, 3.66, 37.67], [-2.7, 2.09, 35.78], [-2.7, -1.06, 35.78], [0.03, 0.51, 35.78], [0.03, 3.66, 35.78], [-0.88, 2.09, 35.17], [-0.88, 5.23, 35.17], [-3.6, 3.66, 35.17], [-3.6, 0.52, 35.17], [-0.87, 2.08, 33.27], [-0.9, 5.23, 33.28], [-3.6, 3.66, 33.27], [-3.6, 0.53, 33.27], [-1.78, 3.64, 32.66], [-1.78, 0.52, 32.66], [-4.49, -1.05, 32.66], [-4.54, 2.09, 32.68], [-1.78, 3.62, 30.74], [-1.78, 0.54, 30.74], [-4.46, -1.03, 30.73], [-4.59, 2.1, 30.81], [-0.81, 2.07, 30.13], [-0.96, 5.22, 30.15], [-3.62, 3.62, 30.22], [-3.6, 0.6, 30.12], [-3.62, 1.08, 28.37]], "largest_force_eV_per_A": 0.071}, "notes_on_the_results": {"known_limit": "No atom of SiC moved so far in the joined cell, so that slab may have rearranged differently there, or not at all.", "warnings": ["The slab of SiC carries a field, by which its levels are put 1.04 eV lower at the interface than in its middle. The values are less sure for that.", "Alone, the slab of SiC has states deep in its gap, as a face that isn't fully reconstructed does. Its bare levels, the dipole and the work may therefore be far from a real surface's, and so may the line-up where the crystals hardly bond.", "The joined cell has next to no gap in r²SCAN, so the offsets depend on how the states there are filled.", "Alone, the slab of SiC has rearranged, moving an atom of C by 3.1 Å, much as in the joined cell. Its bare levels are that slab's, and the work is measured against it."]}, "run_times": ["structure search with the learned potential PET-MAD and D3 (116 atoms): 409 s on 16 vCPUs (AMD EPYC).", "r²SCAN+rVV10 potentials and edges of a bulk crystal in our DFT code, 2 runs (3 to 8 atoms): 5 to 9 s each on 16 vCPUs (AMD EPYC).", "HSE06 band edges of a bulk crystal in our DFT code, 2 runs (3 to 8 atoms): 6 to 8 s each on 16 vCPUs (AMD EPYC).", "r²SCAN+rVV10 relaxation of a slab in our DFT code, 7 runs (36 to 116 atoms): 23 to 1,873 s each on 16 vCPUs (AMD EPYC, Intel Xeon).", "r²SCAN+rVV10 single point of a slab in our DFT code, 7 runs (36 to 116 atoms): 32 to 175 s each on 16 vCPUs (AMD EPYC, Intel Xeon)."]}